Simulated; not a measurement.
{"material": "Pm-3m ThTe(100) on P4₁2₁2 TeO₂(100)", "family": "metals on semiconductors and insulators", "design": {"substrate": "TeO2", "film": "ThTe", "fit": 1}, "method": "One abrupt interface between two stoichiometric slabs in vacuum, at 0 K, with the film strained to the substrate. Indices are on the axes of each space group's standard setting. Each crystal was relaxed beforehand in r²SCAN+rVV10 in VASP. The learned potential PET-MAD ranked its faces and endings, and with D3 chose the arrangement, and but for magnetic metals and some other magnets set the film's thinning and inner displacements and each slab's far face, which DFT holds as they are. r²SCAN+rVV10 in our DFT code (PAW, 480 eV, dipole correction) relaxed up to 6 Å on each side of the interface, and the same atoms of each slab alone, for up to three pairs of endings. The values are those of the pair with the highest work of separation less the cost of its two cuts, which is the potential's less what the bare slabs gain in DFT. Band edges are those of the unstrained bulk crystals in HSE06, plus any spin–orbit shift from r²SCAN in VASP, lined up by the atoms' potentials in each slab's middle, and followed to the interface along any field there.", "check_against_measurements": {"summary": "The barriers were compared with published measurements on 249 pairs, whatever face was measured and with a pair's two barriers related by its measured gap, and were 0.45 eV off for electrons and 0.53 for holes (root mean square), with the largest misses on wide gaps. Their differences between two substrates under one metal beat predicting none, though for electrons only narrowly without the gaps of over 5 eV, but those between two metals on one substrate didn't: they were 0.44 eV off against 0.38, though 70% of those measured at 0.2 eV or more had the right sign. The works were compared with those of 62 pairs, mostly from liquid drops on ceramics or glass and then raised by 28% (the median by which the solid metals' calculated surface energies exceed their liquids' measured surface tensions), and were 0.76 J/m² too high on average, most of all on nitrides, SiC and diamond, and their differences were worse than predicting none (1.04 against 0.54 J/m²). The dipole is unchecked. Where two metals' barriers were calculated to differ by 0.65 eV or more, the measured difference was typically a third of that, so a ranking of metals is the calculation's, and may not hold in real contacts. The 25 electron barriers that were calculated at 0.6 eV or less, with 1.5 eV or more for holes, were 0.5 eV too low on average. About a fifth of the library was added after this comparison: most of its magnets, ordered alloys and semimetals, every crystal of over 24 atoms, and those with Pr, Nd or a noble gas. Eleven electron barriers with those metals, seven of them Cr's, were then 0.77 eV off, or 0.43 without Cr on BN, which was 2.2 eV too low. Three more were stopped unfinished.", "properties": {"electron barrier": {"bar": "missed, with an error in a change of substrate of 0.63 eV, against a bar of 0.40 and 1.31 for predicting no change", "least_change_taken_as_resolved": "0.65 eV"}, "hole barrier": {"bar": "missed, with an error in a change of substrate of 0.80 eV, against a bar of 0.40 and 1.71 for predicting no change", "least_change_taken_as_resolved": "0.8 eV"}}, "failed": {"a barrier's change between two metals on one substrate": "an error of 0.44 eV, against a bar of 0.40 and 0.38 for predicting no change", "work of separation": "an error in a change of 1.04 J/m², against a bar of 0.45 and 0.54 for predicting no change"}}, "known_limit": "Against measurements of liquid metals on crystals with a gap, this method's works of separation did worse than predicting no change. They are those of ideal, clean faces, and can be many times the measured ones, above all on diamond, SiC and nitrides.", "warnings": ["Nothing tests how far the two crystals would react in time, or whether this interface could be grown. Other faces, endings or oxygen contents can give very different values."], "caution": "Some of these results are doubtful; see the notes after them.", "substrate": {"formula": "TeO2", "space_group": "P4_12_12", "lattice_lengths_A": [4.776, 4.776, 7.6], "face": "(100)", "cells_in_the_ending": 1, "outer_planes_before_relaxing": "Te, O at 0.5 Å, O₂ at 1.1 Å, O at 1.6 Å (the cut goes through a plane of Te₂, and leaves it partly filled, with Te)", "on_the_relaxed_bare_face": "each element's outermost atom lies at a depth of 0.0 Å for Te and 0.2 Å for O", "hse06_gap_eV": 4.13, "r2scan_rvv10_gap_without_spin_orbit_coupling_eV": 3.46, "spin_orbit_coupling_included": true, "bare_ionisation_energy_eV": 6.53, "bare_electron_affinity_eV": 2.41}, "film": {"formula": "ThTe", "space_group": "Pm-3m", "lattice_lengths_A": [3.852, 3.852, 3.852], "face": "(100)", "cells_in_the_ending": 1, "outer_planes_before_relaxing": "Te, Th at 1.9 Å", "on_the_relaxed_bare_face": "each element's outermost atom lies at a depth of 0.0 Å for Te and 1.7 Å for Th", "note": "The lattice lengths are the unstrained crystal's, and the bare levels the strained film's.", "bare_work_function_eV": 4.99}, "fit": "7 cells of ThTe(100) on 3 of TeO₂(100), with [012] along [011], in 108.9 Å² and 186 atoms; the film is strained by +5.0% and −0.1% in the plane and −1.8% along its normal", "values": {"electron_barrier_eV": 2.62, "hole_barrier_eV": 1.51, "work_of_separation_J_per_m2": 0.23, "shortest_distance_across_A": 3.48, "interface_dipole_eV": -0.03}, "standard_errors": {}, "definitions": {"electron_barrier_eV": "The substrate's conduction edge less the Fermi level.", "hole_barrier_eV": "The Fermi level less the substrate's valence edge.", "work_of_separation_J_per_m2": "The energy to part the interface into two relaxed slabs, with the film still strained.", "shortest_distance_across_A": "The shortest distance between an atom of the substrate and one of the film.", "interface_dipole_eV": "How far joining raises the film's levels against the substrate's, from where a common vacuum level puts them."}, "search": ["the learned potential PET-MAD, with D3's dispersion, relaxed 32 placings of 2 pairs of endings, and has a work of separation of 0.26 J/m² for this one", "TeO₂ ends, before relaxing and in one cell of its face, in Te, O at 0.5 Å, O₂ at 1.1 Å, O at 1.6 Å (the cut goes through a plane of Te₂, and leaves it partly filled, with Te)", "ThTe ends, before relaxing and in one cell of its face, in Te, Th at 1.9 Å"], "other_endings": [], "bonding": "shortest distance across 3.48 Å (Te–O, the film's atom first); contacts within 1.17 times their covalent radii and 0.7 Å of both atoms' shortest: none", "structure": {"cell_A": [[4.776, 7.6, 0.0], [-9.552, 7.6, 0.0], [0.0, 0.0, 44.8]], "symbols": "Te O O O O Te Te O O O O Te Te O O O O Te Te O O O O Te Te O O O O Te Te O O O O Te Te O O O O Te Te O O O O Te Te O O O O Te Te O O O O Te Te O O O O Te Te O O O O Te Te O O O O Te Te O O O O Te Te O O O O Te Te O O O O Te Te O O O O Te Te O O O O Te Te O O O O Te Te O O O O Te Te O O O O Te Te O O O O Te Te O O O O Te Te O O O O Te Th Te Th Te Th Te Th Te Th Te Th Te Th Te Th Te Th Te Th Te Th Te Th Te Th Te Th Te Th Te Th Te Th Te Th Te Th Te Th Te Th Te", "substrate_atoms": 144, "positions_from_the_learned_potential_A": [[-0.1, 7.51, 7.12], [-6.37, 6.4, 7.3], [-3.12, 11.74, 8.09], [-0.72, 9.11, 7.86], [-8.67, 6.99, 8.68], [-2.53, 13.15, 9.08], [-2.3, 9.63, 9.33], [-1.15, 11.01, 9.92], [-4.05, 12.85, 10.51], [-1.66, 8.18, 10.42], [-3.53, 10.01, 10.98], [-4.66, 11.42, 11.58], [-0.13, 7.61, 11.74], [-6.03, 6.19, 12.29], [-3.04, 11.89, 12.84], [-0.66, 9.01, 12.92], [-8.4, 7.11, 13.42], [-2.5, 13.3, 13.97], [-2.28, 9.5, 14.18], [-1.16, 10.91, 14.73], [-4.12, 12.81, 15.23], [-1.73, 8.09, 15.31], [-3.54, 9.99, 15.81], [-4.67, 11.4, 16.35], [-0.11, 7.6, 16.57], [-6.01, 6.19, 17.12], [-3.04, 11.89, 17.62], [-0.66, 9.01, 17.7], [-8.4, 7.11, 18.19], [-2.5, 13.3, 18.74], [-2.28, 9.5, 18.96], [-1.16, 10.91, 19.51], [-4.12, 12.81, 20.01], [-1.73, 8.09, 20.08], [-3.51, 9.99, 20.63], [-4.64, 11.41, 21.18], [-0.13, 7.64, 21.36], [-6.01, 6.2, 21.91], [-3.1, 11.98, 22.49], [-0.74, 9.05, 22.44], [-8.38, 7.22, 22.99], [-7.24, 5.82, 23.58], [-2.28, 9.36, 23.89], [-0.96, 10.81, 24.31], [-4.01, 12.92, 25.01], [-1.68, 7.95, 24.88], [-3.27, 10.15, 25.66], [-4.69, 11.36, 25.79], [-4.88, 7.51, 7.12], [3.18, 6.4, 7.3], [1.65, 4.14, 8.09], [-5.49, 9.11, 7.86], [0.88, 6.99, 8.68], [2.24, 5.55, 9.08], [-7.08, 9.63, 9.33], [-5.93, 11.01, 9.92], [0.72, 5.25, 10.51], [-6.43, 8.18, 10.42], [1.24, 2.41, 10.98], [0.12, 3.82, 11.58], [-4.91, 7.61, 11.74], [3.52, 6.19, 12.29], [1.73, 4.29, 12.84], [-5.43, 9.01, 12.92], [1.16, 7.11, 13.42], [2.28, 5.7, 13.97], [-7.05, 9.5, 14.18], [-5.93, 10.91, 14.73], [0.66, 5.21, 15.23], [-6.51, 8.09, 15.31], [1.23, 2.39, 15.81], [0.11, 3.8, 16.35], [-4.88, 7.6, 16.57], [3.54, 6.19, 17.12], [1.73, 4.29, 17.62], [-5.43, 9.01, 17.7], [1.16, 7.11, 18.19], [2.28, 5.7, 18.74], [-7.05, 9.5, 18.96], [-5.93, 10.91, 19.51], [0.66, 5.21, 20.01], [-6.51, 8.09, 20.08], [1.26, 2.39, 20.63], [0.14, 3.82, 21.19], [-4.88, 7.62, 21.34], [3.55, 6.22, 21.96], [1.67, 4.38, 22.47], [-5.49, 9.04, 22.41], [1.15, 7.21, 23.0], [2.3, 5.82, 23.59], [-7.01, 9.37, 23.84], [-5.65, 10.81, 24.21], [0.65, 5.32, 24.96], [-6.43, 7.97, 24.85], [1.6, 2.62, 25.6], [0.11, 3.74, 25.78], [4.68, 7.51, 7.12], [-1.59, 6.4, 7.3], [-3.12, 4.14, 8.09], [-0.72, 1.51, 7.86], [-3.89, 6.99, 8.68], [-2.53, 5.55, 9.08], [-2.3, 2.03, 9.33], [-1.15, 3.41, 9.92], [-4.05, 5.25, 10.51], [3.12, 8.18, 10.42], [1.24, 10.01, 10.98], [-4.66, 3.82, 11.58], [4.64, 7.61, 11.74], [-1.26, 6.19, 12.29], [-3.04, 4.29, 12.84], [-0.66, 1.41, 12.92], [-3.62, 7.11, 13.42], [-2.5, 5.7, 13.97], [-2.28, 1.9, 14.18], [-1.16, 3.31, 14.73], [-4.12, 5.21, 15.23], [3.04, 8.09, 15.31], [1.23, 9.99, 15.81], [-4.67, 3.8, 16.35], [4.67, 7.6, 16.57], [-1.23, 6.19, 17.12], [-3.04, 4.29, 17.62], [-0.66, 1.41, 17.7], [-3.62, 7.11, 18.19], [-2.5, 5.7, 18.74], [-2.28, 1.9, 18.96], [-1.16, 3.31, 19.51], [-4.12, 5.21, 20.01], [3.04, 8.09, 20.08], [1.25, 9.99, 20.63], [-4.65, 3.81, 21.18], [4.67, 7.63, 21.34], [-1.25, 6.22, 21.94], [-3.12, 4.37, 22.5], [-0.7, 1.46, 22.41], [-3.65, 7.18, 23.03], [-2.48, 5.81, 23.59], [2.51, 9.33, 23.83], [-0.95, 3.18, 24.27], [-3.97, 5.21, 25.1], [3.11, 7.9, 24.79], [1.5, 10.02, 25.59], [0.12, 11.25, 25.85], [1.9, 8.19, 37.68], [-2.18, 3.3, 36.03], [1.9, 8.19, 34.14], [-2.19, 3.31, 32.32], [1.91, 8.17, 30.28], [-2.21, 3.31, 28.68], [-0.14, 11.44, 37.68], [-4.23, 6.56, 36.03], [-0.14, 11.45, 34.14], [-4.23, 6.57, 32.31], [-0.14, 11.42, 30.31], [-4.25, 6.53, 28.62], [-1.51, 6.01, 37.68], [-0.82, 8.73, 36.03], [-1.51, 6.02, 34.14], [-0.83, 8.74, 32.3], [-1.51, 6.01, 30.3], [-0.82, 8.7, 28.6], [-6.96, 7.1, 37.68], [-6.28, 9.82, 36.03], [-6.97, 7.11, 34.14], [-6.29, 9.82, 32.31], [-6.98, 7.08, 30.3], [-6.29, 9.76, 28.65], [-3.55, 9.27, 37.68], [-2.87, 11.99, 36.03], [-3.55, 9.28, 34.14], [-2.88, 11.99, 32.3], [-3.54, 9.24, 30.26], [-2.86, 11.99, 28.64], [0.54, 2.76, 37.68], [1.23, 5.48, 36.03], [0.54, 2.76, 34.14], [1.22, 5.49, 32.3], [0.54, 2.73, 30.29], [1.24, 5.46, 28.63], [-5.6, 12.53, 37.68], [4.64, 7.65, 36.03], [-5.6, 12.54, 34.14], [4.63, 7.65, 32.3], [-5.6, 12.51, 30.31], [4.63, 7.62, 28.6]], "relaxed_positions_A": [[-0.1, 7.51, 7.12], [-6.37, 6.4, 7.3], [-3.12, 11.74, 8.09], [-0.72, 9.11, 7.86], [-8.67, 6.99, 8.68], [-2.53, 13.15, 9.08], [-2.3, 9.63, 9.33], [-1.15, 11.01, 9.92], [-4.05, 12.85, 10.51], [-1.66, 8.18, 10.42], [-3.53, 10.01, 10.98], [-4.66, 11.42, 11.58], [-0.13, 7.61, 11.74], [-6.03, 6.19, 12.29], [-3.04, 11.89, 12.84], [-0.66, 9.01, 12.92], [-8.4, 7.11, 13.42], [-2.5, 13.3, 13.97], [-2.28, 9.5, 14.18], [-1.16, 10.91, 14.73], [-4.12, 12.81, 15.23], [-1.73, 8.09, 15.31], [-3.54, 9.99, 15.81], [-4.67, 11.4, 16.35], [-0.11, 7.6, 16.57], [-6.01, 6.19, 17.12], [-3.04, 11.89, 17.62], [-0.66, 9.01, 17.7], [-8.4, 7.11, 18.19], [-2.5, 13.3, 18.74], [-2.28, 9.5, 18.96], [-1.16, 10.91, 19.51], [-4.12, 12.81, 20.01], [-1.73, 8.09, 20.08], [-3.52, 9.99, 20.62], [-4.65, 11.41, 21.16], [-0.12, 7.63, 21.34], [-5.99, 6.19, 21.91], [-3.1, 11.98, 22.48], [-0.73, 9.04, 22.43], [-8.34, 7.23, 22.94], [-7.25, 5.82, 23.55], [-2.26, 9.36, 23.85], [-0.96, 10.85, 24.25], [-4.05, 12.96, 24.95], [-1.66, 8.02, 24.9], [-3.28, 10.22, 25.61], [-4.71, 11.4, 25.72], [-4.88, 7.51, 7.12], [3.18, 6.4, 7.3], [1.65, 4.14, 8.09], [-5.49, 9.11, 7.86], [0.88, 6.99, 8.68], [2.24, 5.55, 9.08], [-7.08, 9.63, 9.33], [-5.93, 11.01, 9.92], [0.72, 5.25, 10.51], [-6.43, 8.18, 10.42], [1.24, 2.41, 10.98], [0.12, 3.82, 11.58], [-4.91, 7.61, 11.74], [3.52, 6.19, 12.29], [1.73, 4.29, 12.84], [-5.43, 9.01, 12.92], [1.16, 7.11, 13.42], [2.28, 5.7, 13.97], [-7.05, 9.5, 14.18], [-5.93, 10.91, 14.73], [0.66, 5.21, 15.23], [-6.51, 8.09, 15.31], [1.23, 2.39, 15.81], [0.11, 3.8, 16.35], [-4.88, 7.6, 16.57], [3.54, 6.19, 17.12], [1.73, 4.29, 17.62], [-5.43, 9.01, 17.7], [1.16, 7.11, 18.19], [2.28, 5.7, 18.74], [-7.05, 9.5, 18.96], [-5.93, 10.91, 19.51], [0.66, 5.21, 20.01], [-6.51, 8.09, 20.08], [1.26, 2.39, 20.62], [0.14, 3.81, 21.17], [-4.89, 7.62, 21.32], [3.58, 6.21, 21.95], [1.68, 4.39, 22.46], [-5.49, 9.03, 22.41], [1.19, 7.22, 22.95], [2.3, 5.83, 23.56], [-7.01, 9.38, 23.81], [-5.68, 10.85, 24.17], [0.65, 5.37, 24.92], [-6.42, 8.05, 24.88], [1.58, 2.7, 25.57], [0.08, 3.79, 25.71], [4.68, 7.51, 7.12], [-1.59, 6.4, 7.3], [-3.12, 4.14, 8.09], [-0.72, 1.51, 7.86], [-3.89, 6.99, 8.68], [-2.53, 5.55, 9.08], [-2.3, 2.03, 9.33], [-1.15, 3.41, 9.92], [-4.05, 5.25, 10.51], [3.12, 8.18, 10.42], [1.24, 10.01, 10.98], [-4.66, 3.82, 11.58], [4.64, 7.61, 11.74], [-1.26, 6.19, 12.29], [-3.04, 4.29, 12.84], [-0.66, 1.41, 12.92], [-3.62, 7.11, 13.42], [-2.5, 5.7, 13.97], [-2.28, 1.9, 14.18], [-1.16, 3.31, 14.73], [-4.12, 5.21, 15.23], [3.04, 8.09, 15.31], [1.23, 9.99, 15.81], [-4.67, 3.8, 16.35], [4.67, 7.6, 16.57], [-1.23, 6.19, 17.12], [-3.04, 4.29, 17.62], [-0.66, 1.41, 17.7], [-3.62, 7.11, 18.19], [-2.5, 5.7, 18.74], [-2.28, 1.9, 18.96], [-1.16, 3.31, 19.51], [-4.12, 5.21, 20.01], [3.04, 8.09, 20.08], [1.25, 10.0, 20.63], [-4.66, 3.81, 21.16], [4.68, 7.62, 21.32], [-1.22, 6.21, 21.94], [-3.12, 4.38, 22.49], [-0.69, 1.44, 22.39], [-3.61, 7.2, 22.99], [-2.47, 5.81, 23.56], [2.54, 9.34, 23.78], [-0.94, 3.22, 24.19], [-4.02, 5.27, 25.05], [3.13, 7.97, 24.8], [1.52, 10.12, 25.53], [0.11, 11.3, 25.77], [1.9, 8.17, 37.81], [-2.19, 3.29, 36.16], [1.9, 8.18, 34.27], [-2.19, 3.29, 32.39], [1.92, 8.19, 30.34], [-2.2, 3.32, 28.75], [-0.14, 11.43, 37.81], [-4.23, 6.55, 36.16], [-0.14, 11.44, 34.27], [-4.23, 6.56, 32.38], [-0.14, 11.45, 30.38], [-4.23, 6.55, 28.69], [-1.51, 6.0, 37.81], [-0.82, 8.72, 36.16], [-1.51, 6.01, 34.27], [-0.83, 8.72, 32.38], [-1.5, 6.03, 30.35], [-0.81, 8.73, 28.68], [-6.97, 7.09, 37.81], [-6.28, 9.8, 36.16], [-6.97, 7.09, 34.27], [-6.28, 9.81, 32.39], [-6.96, 7.11, 30.34], [-6.28, 9.8, 28.72], [-3.55, 9.26, 37.81], [-2.87, 11.98, 36.16], [-3.56, 9.27, 34.27], [-2.87, 11.98, 32.38], [-3.54, 9.27, 30.34], [-2.86, 12.0, 28.72], [0.54, 2.74, 37.81], [1.23, 5.46, 36.16], [0.54, 2.75, 34.27], [1.22, 5.47, 32.38], [0.55, 2.75, 30.38], [1.25, 5.46, 28.71], [-5.6, 12.51, 37.81], [4.64, 7.63, 36.16], [-5.6, 12.52, 34.27], [4.63, 7.64, 32.38], [-5.59, 12.53, 30.37], [4.64, 7.65, 28.68]], "largest_force_eV_per_A": 0.076}, "notes_on_the_results": {"warnings": ["TeO₂'s bare levels, and so the dipole, are those of its partly filled plane, and may be far from a real surface's. So may the line-up, where the crystals hardly bond."]}, "run_times": ["structure search with the learned potential PET-MAD and D3 (186 atoms): 431 s on 16 vCPUs (Intel Xeon).", "r²SCAN+rVV10 potentials and edges of a bulk crystal in our DFT code (12 atoms): 5 s on 16 vCPUs (AMD EPYC).", "HSE06 band edges of a bulk crystal in our DFT code (12 atoms): 10 s on 16 vCPUs (AMD EPYC).", "r²SCAN+rVV10 relaxation of a slab in our DFT code, 3 runs (42 to 186 atoms): 104 to 858 s each on 16 vCPUs (Intel Xeon).", "r²SCAN+rVV10 single point of a slab in our DFT code (186 atoms): 388 s on 60 vCPUs (Intel Xeon).", "r²SCAN+rVV10 single point of a slab in our DFT code, 2 runs (42 to 144 atoms): 83 to 313 s each on 16 vCPUs (Intel Xeon)."]}